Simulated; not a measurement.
{"formula": "AcBN2", "space_group": "P-1", "property": "Bader charges", "method": {"name": "r²SCAN, with Bader's analysis of the density", "program": "our DFT code", "known_error": "In our tests on over 100 crystals, our DFT code's and VASP's mean charges of an element differed by 0.01 e in the median, and by about 0.3 e at most, in perchlorates, where our DFT code's match a calculation with all the electrons."}, "notes": ["Sites are numbered by element in the order of the structure's list, and are given only where an element's atoms differ by 0.05 e or more.", "A Bader charge is not an oxidation state: in a salt it's usually smaller, and in an alloy it also counts how the atoms share the space.", "Our own script averages the atoms' charges, and gives any maximum of the density on a bond between two like atoms of a non-metal or metalloid to those atoms.", "The values leave out spin–orbit coupling.", "The remaining notes are on the crystal's structure and ground state.", "The gap in r²SCAN is typically 20 to 30% too narrow, by our tests."], "structure": {"cell": {"a": 6.71, "b": 7.273, "c": 8.047, "alpha": 105.64, "beta": 90.31, "gamma": 116.4}, "sites": [["Ac", "2i", 0.0493, 0.2901, 0.0632], ["Ac", "2i", 0.0458, 0.288, 0.5804], ["Ac", "2i", 0.4459, 0.1469, 0.2923], ["B", "2i", 0.2342, 0.076, 0.7714], ["B", "2i", 0.3985, 0.7127, 0.3273], ["B", "2i", 0.4017, 0.7246, 0.0208], ["N", "2i", 0.0105, 0.0192, 0.2534], ["N", "2i", 0.2681, 0.5669, 0.4226], ["N", "2i", 0.2712, 0.5937, 0.8515], ["N", "2i", 0.2739, 0.7122, 0.1726], ["N", "2i", 0.3537, 0.1292, 0.9468], ["N", "2i", 0.358, 0.1312, 0.6243]], "relaxed_in": "r²SCAN", "starting_structure": "a guess, made by putting other elements into another crystal's structure, and relaxing or resizing it with learned potentials"}, "values": {"mean_charges_e": {"Ac": 2.1, "B": 2.2, "N": -2.15}, "charges_of_unlike_sites_e": {"N1": -2.1, "N2": -2.09, "N3": -2.08, "N4": -2.2, "N5": -2.22, "N6": -2.21}, "mean_basin_volumes_Å3": {"Ac": 21.8, "B": 2.2, "N": 15.9}}, "ground_state": {"method": "r²SCAN", "program": "our DFT code", "energy_above_hull_meV_per_atom": 0, "magnetic_order": "none"}, "run_times": {"this_property": ["Our DFT code, r²SCAN single point with Bader charges (24 atoms, 120 k-points): 28 s on 16 vCPUs (Intel Xeon)."]}}